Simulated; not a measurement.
{"property": "how strain changes a point defect's energies", "host": "bixbyite Sc2O3", "formula": "Sc2O3", "defect": "an interstitial H paired with an interstitial H", "symbol": "H_i–H_i", "method": "Plane-wave PAW DFT, in a supercell of 160 sites with one k-point away from Γ, Gaussian smearing of 0.01 eV and no symmetry, at 0 K and without vibrations, dispersion or spin–orbit coupling. Each charge starts from its own lowest site, structure and spin, which a search of many sites, rebonded shapes and random moves had found in r²SCAN and HSE06, without strain and with an older build. HSE06 relaxed the atoms to 0.005 eV/Å without strain, and to 0.01 at each strain of the series. DD-r²SCAN and r²SCAN each moved the atoms again, without strain. Each method has its own lattice and elastic constants, and its cutoff's middle is 510 eV in HSE06, 570 eV in DD-r²SCAN and 570 eV in r²SCAN. DD-r²SCAN is a dielectric-dependent global hybrid on r²SCAN, whose 23.5% of exact exchange is the inverse of r²SCAN's optical permittivity. Each relaxed cell was searched for lower electronic states. A strained one starts from the unstrained structure and magnetic order, so another form may come lower under strain. Dipoles come from the stress less the perfect supercell's, averaged over the defect's own symmetry. Charged formation energies have Kumagai and Oba's correction, with r²SCAN's static permittivity and its slope in the strain. Their dipoles take the band edge's own slope, in place of the program's estimated offset.", "known_error": "Against measurements, and as a share of their mean size, HSE06 missed the volumes of 12 dopants in Si, Ge, GaAs and diamond by 20% on average, the pressure shifts of 16 levels in Si, Ge, GaAs and InP by 19%, and the traceless dipoles of 6 defects in Si and diamond by 26%, with every clear sign right. Most of those levels' shifts are largely the band's own. No other host was checked, and so no oxide or nitride.", "definitions": "Strain and stress are positive in tension. The conventional cell's a lies along x and its b in the plane of x and y, and tensors are listed as xx, yy, zz, yz, xz and xy. The elastic dipole is minus the formation energy's slope in the strain, with the atoms' chemical potentials fixed. The relaxation volume is that energy's slope in the pressure, where 1 Å³ is 6.24 meV/GPa. It's the crystal's change of volume at a fixed number of sites. An atom's listed neighbours are only its nearest, and may leave out bonds that are over about a tenth longer. A charged defect's values depend on where its electrons go, and have the Fermi level tied to the valence band's top unless they name the conduction band. Where a strain splits either edge, dipoles and slopes take its mean, while the series takes the highest valence state and the lowest conduction one. Under biaxial strain the crystal is a film on the named plane with a free face, and under uniaxial stress a bar along the named direction with free sides, both by linear elasticity. Slopes are for the printed orientation under each equivalent plane or direction. The series takes at each sign the one that lowers the energy most, as if the defect could turn. Each charge is oriented and turned by itself, so the difference of two charges' printed slopes needn't be a level's. The values hold only for the printed form and its copies under the host's symmetry. Any form on an unlike site or along an unlike bond wasn't strained, though it can lie close in energy and have slopes of the other sign.", "notes": ["At the charge +2: In the search this pair lay above its separated parts at every Fermi level, so it isn't bound, and would last only while they can't move.", "By the search it can also take the charge -2, at which it wasn't strained."], "host_crystal": {"space_group": "Ia-3", "a_b_c_Å": {"HSE06": [9.825, 9.825, 9.825], "DD-r²SCAN": [9.799, 9.799, 9.799], "r²SCAN": [9.834, 9.834, 9.834]}, "volume_per_atom_Å3": {"HSE06": 11.85, "DD-r²SCAN": 11.76, "r²SCAN": 11.89}, "bulk_modulus_GPa": {"HSE06": 182, "DD-r²SCAN": 192, "r²SCAN": 182}, "elastic_constants_in_HSE06_GPa": {"C11": 292, "C12": 128, "C44": 95}, "band_gap_eV": {"HSE06": 5.71, "DD-r²SCAN": 6.73, "r²SCAN": 4.44}, "gap_under_pressure_meV_per_GPa": {"HSE06": 8.1, "DD-r²SCAN": 8.1, "r²SCAN": 8.3}, "dipole_to_add_per_unit_charge_for_the_conduction_band_in_HSE06_eV": [1.5, 1.5, 1.5, 0.0, 0.0, 0.0]}, "states": [{"charge": 2, "net_spin_μB": 0, "structure_in_HSE06": {"point_group_within_0.1_Å": "1", "in_words": "One H lies between the sites, with 1 O at 0.99 Å. A second has the same distances.", "nearest_atoms_Å": ["H 0.68 1.19 0.51", "H -0.68 -1.19 -0.51", "O 0.35 0.50 1.14", "O 0.01 -1.82 -0.85"]}, "Bader_charges_and_volumes_in_HSE06": "H +0.60 e and 1.5 Å³; H +0.61 e and 1.4 Å³; the perfect host's O -1.43 e and 14.1 Å³; the perfect host's Sc +2.14 e and 8.4 Å³", "elastic_dipole_eV": {"HSE06": [7.5, 4.5, 7.6, 0.2, 1.3, -0.2], "DD-r²SCAN": [7.4, 4.5, 7.6, 0.1, 1.5, -0.3], "r²SCAN": [7.5, 4.6, 7.6, 0.2, 1.4, -0.2]}, "relaxation_volume_Å3": {"HSE06": 5.8, "DD-r²SCAN": 5.5, "r²SCAN": 5.8}, "relaxation_volume_with_the_Fermi_level_at_the_conduction_band_Å3": {"HSE06": 8.4, "DD-r²SCAN": 8.1, "r²SCAN": 8.4}, "slopes_of_the_formation_energy": {"meV_per_%_of_biaxial_strain": {"(0 0 1)": {"HSE06": -53, "DD-r²SCAN": -52, "r²SCAN": -52}, "(0 1 0)": {"HSE06": -112, "DD-r²SCAN": -110, "r²SCAN": -110}, "(1 0 0)": {"HSE06": -56, "DD-r²SCAN": -55, "r²SCAN": -55}}, "meV_per_%_of_strain_under_uniaxial_stress": {"[1 1 0], [0 1 -1]": {"HSE06": -18, "DD-r²SCAN": -18, "r²SCAN": -18}, "[1 -1 0]": {"HSE06": -23, "DD-r²SCAN": -24, "r²SCAN": -23}, "[1 0 -1]": {"HSE06": -26, "DD-r²SCAN": -24, "r²SCAN": -24}, "[1 0 1]": {"HSE06": -59, "DD-r²SCAN": -61, "r²SCAN": -60}, "[0 1 1]": {"HSE06": -24, "DD-r²SCAN": -23, "r²SCAN": -23}}}}, {"charge": 0, "net_spin_μB": 0, "structure_in_HSE06": {"point_group_within_0.1_Å": "1", "in_words": "One H lies between the sites, with 1 H at 0.74 Å, 4 O at 2.08 to 2.37 Å and 3 Sc at 2.19 to 2.28 Å. One H lies between the sites, with 1 H at 0.74 Å, 2 O at 1.96 to 1.98 Å, 3 Sc at 2.15 to 2.22 Å and 1 O at 2.23 Å.", "nearest_atoms_Å": ["H -0.28 -0.06 -0.24", "H 0.28 0.06 0.24", "O 0.35 -0.13 2.19", "O 2.24 -0.12 0.01", "O -2.33 0.26 -0.12", "O -0.07 -0.22 -2.38", "Sc 1.26 -1.68 1.06", "Sc -1.60 -1.32 -1.44", "Sc -1.22 1.19 1.41", "Sc 1.24 1.19 -1.41", "O -0.17 2.21 -0.11", "O -0.06 -2.40 -0.49"]}, "Bader_charges_and_volumes_in_HSE06": "H -0.05 e and 3.8 Å³; H +0.00 e and 3.2 Å³", "elastic_dipole_eV": {"HSE06": [4.4, 5.6, 4.5, 0.5, 1.4, 0.1], "DD-r²SCAN": [4.5, 5.6, 4.7, 0.5, 1.4, 0.1], "r²SCAN": [4.5, 5.6, 4.6, 0.5, 1.4, 0.1]}, "relaxation_volume_Å3": {"HSE06": 4.2, "DD-r²SCAN": 4.1, "r²SCAN": 4.3}, "slopes_of_the_formation_energy": {"meV_per_%_of_biaxial_strain": {"(0 0 1)": {"HSE06": -60, "DD-r²SCAN": -60, "r²SCAN": -59}, "(0 1 0)": {"HSE06": -40, "DD-r²SCAN": -42, "r²SCAN": -40}, "(1 0 0)": {"HSE06": -63, "DD-r²SCAN": -63, "r²SCAN": -61}}, "meV_per_%_of_strain_under_uniaxial_stress": {"[1 1 0]": {"HSE06": -24, "DD-r²SCAN": -25, "r²SCAN": -23}, "[1 -1 0]": {"HSE06": -21, "DD-r²SCAN": -21, "r²SCAN": -21}, "[1 0 -1]": {"HSE06": 2, "DD-r²SCAN": 2, "r²SCAN": 2}, "[1 0 1]": {"HSE06": -33, "DD-r²SCAN": -34, "r²SCAN": -33}, "[0 1 -1]": {"HSE06": -18, "DD-r²SCAN": -18, "r²SCAN": -18}, "[0 1 1]": {"HSE06": -30, "DD-r²SCAN": -30, "r²SCAN": -29}}}}], "levels": [{"transition": "(+2/0)", "above_the_valence_band_eV": {"HSE06": 3.45, "DD-r²SCAN": 3.92, "r²SCAN": 2.59}, "growth_of_its_distance_from_the_valence_band_meV_per_GPa": {"HSE06": -5, "DD-r²SCAN": -4, "r²SCAN": -5}, "growth_of_its_distance_from_the_conduction_band_meV_per_GPa": {"HSE06": 13, "DD-r²SCAN": 12, "r²SCAN": 13}}], "agreement_of_the_methods": "Each of the defect's volumes and slopes has 3 methods. Of the 21 that aren't close to zero, they agree on every sign, and their range is a median 4% of the largest size. They agree on the order of the charges' volumes.", "series_in_HSE06": {"hydrostatic_pressure": {"volume_change_%": [-1.5, 0.0, 1.5], "pressure_GPa": [2.83, 0.0, -2.64], "band_gap_eV": [5.734, 5.712, 5.69], "charge_+2": {"change_in_formation_energy_meV": [98, 0, -99], "the_same_at_the_conduction_band_meV": [141, 0, -143], "mean_distance_from_H_to_its_1_nearest_O_Å": [0.992, 0.99, 0.989]}, "charge_0": {"change_in_formation_energy_meV": [73, 0, -72], "mean_distance_from_H_to_its_1_nearest_H_Å": [0.74, 0.74, 0.741]}, "(+2/0)_above_the_valence_band_eV": [3.441, 3.467]}, "biaxial_strain_on_(0 0 1)_unless_another_is_named": {"strain_%": [-2.0, -1.0, 0.0, 1.0, 2.0], "stress_GPa": [-6.55, -3.17, 0.0, 2.97, 5.76], "volume_change_per_unit_strain": 1.13, "band_gap_eV": [5.673, 5.697, 5.712, 5.649, 5.582], "rise_of_the_valence_top_beyond_its_mean_slope_meV": [67, 31, 0, 46, 92], "charge_+2": {"plane": ["(0 0 1)", "(0 0 1)", null, "(0 1 0)", "(0 1 0)"], "change_in_formation_energy_meV": [232, 113, 0, -20, -39], "the_same_at_the_conduction_band_meV": [154, 82, 0, -147, -300], "mean_distance_from_H_to_its_1_nearest_O_Å": [0.994, 0.992, 0.99, 0.99, 0.99]}, "charge_0": {"plane": ["(0 1 0)", "(0 1 0)", null, "(1 0 0)", "(1 0 0)"], "change_in_formation_energy_meV": [96, 44, 0, -62, -118], "mean_distance_from_H_to_its_1_nearest_H_Å": [0.742, 0.741, 0.74, 0.742, 0.744]}}, "uniaxial_stress_along_[1 1 0]_unless_another_is_named": {"strain_%": [-1.0, 0.0, 1.0], "stress_GPa": [-2.39, 0.0, 2.29], "volume_change_per_unit_strain": 0.43, "band_gap_eV": [5.704, 5.712, 5.688], "rise_of_the_valence_top_beyond_its_mean_slope_meV": [15, 0, 18], "charge_+2": {"direction": ["[1 1 0]", null, "[1 0 1]"], "change_in_formation_energy_meV": [45, 0, -25], "the_same_at_the_conduction_band_meV": [28, 0, -73], "mean_distance_from_H_to_its_1_nearest_O_Å": [0.99, 0.99, 0.99]}, "charge_0": {"direction": ["[1 0 -1]", null, "[1 0 1]"], "change_in_formation_energy_meV": [-3, 0, -32], "mean_distance_from_H_to_its_1_nearest_H_Å": [0.742, 0.74, 0.741]}}}, "run_times": ["HSE06 relaxation and search for lower states of the perfect supercell, in the DFT code (160 atoms): 33 s on one H200.", "HSE06 relaxation and search for lower states, in the DFT code, 2 runs (162 atoms): 36 to 37 s each on one H200.", "HSE06 relaxations and searches for lower states under strain of the perfect supercell, in the DFT code, 7 runs (160 atoms): 60 to 115 s each on one H200.", "HSE06 relaxations and searches for lower states under strain, in the DFT code, 2 runs (162 atoms): 210 to 263 s each on one H200.", "DD-r²SCAN relaxation and search for lower states of the perfect supercell, in the DFT code (160 atoms): 51 s on one H200.", "DD-r²SCAN relaxation and search for lower states, in the DFT code, 2 runs (162 atoms): 46 to 55 s each on one H200.", "r²SCAN relaxation and search for lower states of the perfect supercell, in the DFT code (160 atoms): 311 s on 8 vCPUs (AMD EPYC).", "r²SCAN relaxation and search for lower states, in the DFT code, 2 runs (162 atoms): 283 to 347 s each on 8 vCPUs (AMD EPYC)."]}